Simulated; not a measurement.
{"series": "Cu3Al (space group Pmmn) with any excess held in solution", "what_changes": "the composition", "about": "These values are gathered from the members' own records, and the series may have further members that aren't given here. A pair of members is compared in the methods that have both. The methods disagree on it if two put it in opposite orders, each by more than any stated margin, and it's otherwise too close to tell if one is within that margin. Signs are counted likewise. A percentage is null where the mean size is within the margin. Agreement between methods doesn't show that they're right.", "quantities": [{"quantity": "the activation energy for carrying Al through the bulk, in the direction where it's least, in eV", "methods_and_checks": ["Plane-wave DFT, on the structures of each member's meta-GGA, which began from a learned potential's search. PBEsol and RPBE are single points. An activation energy is the slope of the net transport's Arrhenius plot at 300 °C, with dilute defects in equilibrium, and includes their formation. In a compound a tracer's can be lower. This method missed its lab check. The main method differed from the measured values of 12 energies of vacancies' formation and migration by 12% on average; 5 elements' activation energies of self-diffusion by 3% on average; 5 elements' diffusion coefficients at high temperatures by a factor of 6.9 on average (all too low); 7 tracers' activation energies in compounds by 27% on average (5 too high); and 4 tracers' diffusion coefficients in compounds by a factor of 110 on average (all too low). Those are in Al, Co, Cu, Mo, MoSi2, Ni2Si, Ni3Al, NiAl, TiAl and W, and we found no firm value for Ru, Rh or Ir. Only the compounds' tracers were outside our limits. Compounds were taken as exactly stoichiometric, though a slight excess of one element can move their energies by more than these misses."], "members": [{"member": "0.2 at.% more Cu", "note": "It leaves out the Al interstitial, which could be faster. For the Al antisite with a vacancy: The potential's search left paths untried or unsettled that might be lower.", "r²SCAN": 2.37, "PBEsol": 2.54, "RPBE": 2.11}, {"member": "stoichiometric", "note": "It leaves out the Al interstitial, which could be faster. For the Al antisite with a vacancy: The potential's search left paths untried or unsettled that might be lower.", "r²SCAN": 2.15, "PBEsol": 2.16, "RPBE": 1.83}, {"member": "0.2 at.% more Al", "note": "It leaves out the Al interstitial, which could be faster. For the Al antisite with a vacancy: The potential's search left paths untried or unsettled that might be lower.", "r²SCAN": 1.71, "PBEsol": 1.68, "RPBE": 1.51}], "agreement": {"margin": 0.05, "all methods": {"on_each_member's_sign": {"agree": 3, "disagree": 0}, "on_each_pair's_order": {"agree": 3, "disagree": 0}}, "PBEsol against r²SCAN": {"on_each_member's_sign": {"agree": 3, "disagree": 0}, "on_each_pair's_order": {"agree": 3, "disagree": 0}, "mean_difference": 0.05, "mean_absolute_difference_as_percent_of_the_mean_size": 3.4, "mean_absolute_difference_in_changes_between_members_as_percent_of_their_mean_size": 30.3}, "RPBE against r²SCAN": {"on_each_member's_sign": {"agree": 3, "disagree": 0}, "on_each_pair's_order": {"agree": 3, "disagree": 0}, "mean_difference": -0.26, "mean_absolute_difference_as_percent_of_the_mean_size": 12.5, "mean_absolute_difference_in_changes_between_members_as_percent_of_their_mean_size": 18.2}}}, {"quantity": "the activation energy for carrying Cu through the bulk, in the direction where it's least, in eV", "methods_and_checks": ["Plane-wave DFT, on the structures of each member's meta-GGA, which began from a learned potential's search. PBEsol and RPBE are single points. An activation energy is the slope of the net transport's Arrhenius plot at 300 °C, with dilute defects in equilibrium, and includes their formation. In a compound a tracer's can be lower. This method missed its lab check. The main method differed from the measured values of 12 energies of vacancies' formation and migration by 12% on average; 5 elements' activation energies of self-diffusion by 3% on average; 5 elements' diffusion coefficients at high temperatures by a factor of 6.9 on average (all too low); 7 tracers' activation energies in compounds by 27% on average (5 too high); and 4 tracers' diffusion coefficients in compounds by a factor of 110 on average (all too low). Those are in Al, Co, Cu, Mo, MoSi2, Ni2Si, Ni3Al, NiAl, TiAl and W, and we found no firm value for Ru, Rh or Ir. Only the compounds' tracers were outside our limits. Compounds were taken as exactly stoichiometric, though a slight excess of one element can move their energies by more than these misses."], "members": [{"member": "0.2 at.% more Cu", "note": "It leaves out the Al interstitial, which could be faster. For the Al antisite with a vacancy: The potential's search left paths untried or unsettled that might be lower.", "r²SCAN": 1.97, "PBEsol": 1.97, "RPBE": 1.64}, {"member": "stoichiometric", "note": "It leaves out the Al interstitial, which could be faster. For the Al antisite with a vacancy: The potential's search left paths untried or unsettled that might be lower.", "r²SCAN": 1.88, "PBEsol": 1.87, "RPBE": 1.58}, {"member": "0.2 at.% more Al", "note": "It leaves out the Al interstitial, which could be faster. For the Al antisite with a vacancy: The potential's search left paths untried or unsettled that might be lower.", "r²SCAN": 1.79, "PBEsol": 1.78, "RPBE": 1.51}], "agreement": {"margin": 0.05, "all methods": {"on_each_member's_sign": {"agree": 3, "disagree": 0}, "on_each_pair's_order": {"agree": 3, "disagree": 0}}, "PBEsol against r²SCAN": {"on_each_member's_sign": {"agree": 3, "disagree": 0}, "on_each_pair's_order": {"agree": 3, "disagree": 0}, "mean_difference": -0.00667, "mean_absolute_difference_as_percent_of_the_mean_size": 0.4, "mean_absolute_difference_in_changes_between_members_as_percent_of_their_mean_size": 5.6}, "RPBE against r²SCAN": {"on_each_member's_sign": {"agree": 3, "disagree": 0}, "on_each_pair's_order": {"agree": 3, "disagree": 0}, "mean_difference": -0.303, "mean_absolute_difference_as_percent_of_the_mean_size": 16.1, "mean_absolute_difference_in_changes_between_members_as_percent_of_their_mean_size": 27.8}}}, {"quantity": "the activation energy for carrying whole formula units through the bulk, in the direction where it's least, in eV", "methods_and_checks": ["Plane-wave DFT, on the structures of each member's meta-GGA, which began from a learned potential's search. PBEsol and RPBE are single points. An activation energy is the slope of the net transport's Arrhenius plot at 300 °C, with dilute defects in equilibrium, and includes their formation. In a compound a tracer's can be lower. This method missed its lab check. The main method differed from the measured values of 12 energies of vacancies' formation and migration by 12% on average; 5 elements' activation energies of self-diffusion by 3% on average; 5 elements' diffusion coefficients at high temperatures by a factor of 6.9 on average (all too low); 7 tracers' activation energies in compounds by 27% on average (5 too high); and 4 tracers' diffusion coefficients in compounds by a factor of 110 on average (all too low). Those are in Al, Co, Cu, Mo, MoSi2, Ni2Si, Ni3Al, NiAl, TiAl and W, and we found no firm value for Ru, Rh or Ir. Only the compounds' tracers were outside our limits. Compounds were taken as exactly stoichiometric, though a slight excess of one element can move their energies by more than these misses."], "members": [{"member": "0.2 at.% more Cu", "note": "It leaves out the Al interstitial, which could be faster. For the Al antisite with a vacancy: The potential's search left paths untried or unsettled that might be lower.", "r²SCAN": 2.37, "PBEsol": 2.54, "RPBE": 2.1}, {"member": "stoichiometric", "note": "It leaves out the Al interstitial, which could be faster. For the Al antisite with a vacancy: The potential's search left paths untried or unsettled that might be lower.", "r²SCAN": 2.15, "PBEsol": 2.15, "RPBE": 1.82}, {"member": "0.2 at.% more Al", "note": "It leaves out the Al interstitial, which could be faster. For the Al antisite with a vacancy: The potential's search left paths untried or unsettled that might be lower.", "r²SCAN": 1.72, "PBEsol": 1.69, "RPBE": 1.51}], "agreement": {"margin": 0.05, "all methods": {"on_each_member's_sign": {"agree": 3, "disagree": 0}, "on_each_pair's_order": {"agree": 3, "disagree": 0}}, "PBEsol against r²SCAN": {"on_each_member's_sign": {"agree": 3, "disagree": 0}, "on_each_pair's_order": {"agree": 3, "disagree": 0}, "mean_difference": 0.0467, "mean_absolute_difference_as_percent_of_the_mean_size": 3.2, "mean_absolute_difference_in_changes_between_members_as_percent_of_their_mean_size": 30.8}, "RPBE against r²SCAN": {"on_each_member's_sign": {"agree": 3, "disagree": 0}, "on_each_pair's_order": {"agree": 3, "disagree": 0}, "mean_difference": -0.27, "mean_absolute_difference_as_percent_of_the_mean_size": 13.0, "mean_absolute_difference_in_changes_between_members_as_percent_of_their_mean_size": 18.5}}}]}